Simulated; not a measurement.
{"material": "Fm-3m Rh(111) on Fm-3m K₂PtCl₆(111)", "family": "metals on semiconductors and insulators", "design": {"substrate": "K2PtCl6", "film": "Rh", "fit": 1}, "method": "One abrupt interface between two stoichiometric slabs in vacuum, at 0 K, with the film strained to the substrate. Indices are on the axes of each space group's standard setting. Each crystal was relaxed beforehand in r²SCAN+rVV10 in VASP. The learned potential PET-MAD ranked its faces and endings, and with D3 chose the arrangement, and but for magnetic metals and some other magnets set the film's thinning and inner displacements and each slab's far face, which DFT holds as they are. r²SCAN+rVV10 in our DFT code (PAW, 480 eV, dipole correction) relaxed up to 6 Å on each side of the interface, and the same atoms of each slab alone, for up to three pairs of endings. The values are those of the pair with the highest work of separation less the cost of its two cuts, which is the potential's less what the bare slabs gain in DFT. Band edges are those of the unstrained bulk crystals in HSE06, plus any spin–orbit shift from r²SCAN in VASP, lined up by the atoms' potentials in each slab's middle, and followed to the interface along any field there.", "check_against_measurements": {"summary": "The barriers were compared with published measurements on 249 pairs, whatever face was measured and with a pair's two barriers related by its measured gap, and were 0.45 eV off for electrons and 0.53 for holes (root mean square), with the largest misses on wide gaps. Their differences between two substrates under one metal beat predicting none, though for electrons only narrowly without the gaps of over 5 eV, but those between two metals on one substrate didn't: they were 0.44 eV off against 0.38, though 70% of those measured at 0.2 eV or more had the right sign. The works were compared with those of 62 pairs, mostly from liquid drops on ceramics or glass and then raised by 28% (the median by which the solid metals' calculated surface energies exceed their liquids' measured surface tensions), and were 0.76 J/m² too high on average, most of all on nitrides, SiC and diamond, and their differences were worse than predicting none (1.04 against 0.54 J/m²). The dipole is unchecked. Where two metals' barriers were calculated to differ by 0.65 eV or more, the measured difference was typically a third of that, so a ranking of metals is the calculation's, and may not hold in real contacts. The 25 electron barriers that were calculated at 0.6 eV or less, with 1.5 eV or more for holes, were 0.5 eV too low on average. About a fifth of the library was added after this comparison: most of its magnets, ordered alloys and semimetals, every crystal of over 24 atoms, and those with Pr, Nd or a noble gas. Eleven electron barriers with those metals, seven of them Cr's, were then 0.77 eV off, or 0.43 without Cr on BN, which was 2.2 eV too low. Three more were stopped unfinished.", "properties": {"electron barrier": {"bar": "missed, with an error in a change of substrate of 0.63 eV, against a bar of 0.40 and 1.31 for predicting no change", "least_change_taken_as_resolved": "0.65 eV"}, "hole barrier": {"bar": "missed, with an error in a change of substrate of 0.80 eV, against a bar of 0.40 and 1.71 for predicting no change", "least_change_taken_as_resolved": "0.8 eV"}}, "failed": {"a barrier's change between two metals on one substrate": "an error of 0.44 eV, against a bar of 0.40 and 0.38 for predicting no change", "work of separation": "an error in a change of 1.04 J/m², against a bar of 0.45 and 0.54 for predicting no change"}}, "known_limit": "Against measurements of liquid metals on crystals with a gap, this method's works of separation did worse than predicting no change. They are those of ideal, clean faces, and can be many times the measured ones, above all on diamond, SiC and nitrides. Our DFT code often warns that a k-mesh, which is shifted off Γ, lacks the crystal's symmetry. For 107 bulk crystals with that warning, the HSE06 gaps were within 0.1 eV of VASP's. Its effect on the slabs is untested.", "warnings": ["Nothing tests how far the two crystals would react in time, or whether this interface could be grown. Other faces, endings or oxygen contents can give very different values."], "caution": "Some of these results are doubtful; see the notes after them.", "substrate": {"formula": "K2PtCl6", "space_group": "Fm-3m", "lattice_lengths_A": [9.662, 9.662, 9.662], "face": "(111)", "cells_in_the_ending": 1, "outer_planes_before_relaxing": "KCl₃, Pt at 1.4 Å, KCl₃ at 2.8 Å", "on_the_relaxed_bare_face": "each element's outermost atom lies at a depth of 0.0 Å for Cl, 0.2 Å for K and 1.3 Å for Pt", "hse06_gap_eV": 2.92, "r2scan_rvv10_gap_without_spin_orbit_coupling_eV": 1.95, "spin_orbit_coupling_included": true, "bare_ionisation_energy_eV": 7.5, "bare_electron_affinity_eV": 4.57}, "film": {"formula": "Rh", "space_group": "Fm-3m", "lattice_lengths_A": [3.795, 3.795, 3.795], "face": "(111)", "cells_in_the_ending": 1, "outer_planes_before_relaxing": "Rh, Rh at 2.2 Å", "note": "The lattice lengths are the unstrained crystal's, and the bare levels the strained film's.", "bare_work_function_eV": 5.31}, "fit": "7 cells of Rh(111) on 1 of K₂PtCl₆(111), with [3-1-2] along [10-1], in 40.4 Å² and 78 atoms; the film is strained by −3.8% and −3.8% in the plane and +2.3% along its normal", "values": {"electron_barrier_eV": 0.34, "hole_barrier_eV": 2.59, "work_of_separation_J_per_m2": 0.89, "shortest_distance_across_A": 2.41, "interface_dipole_eV": 0.4}, "standard_errors": {"electron_barrier_eV": 0.2, "hole_barrier_eV": 0.2, "interface_dipole_eV": 0.2}, "definitions": {"electron_barrier_eV": "The substrate's conduction edge less the Fermi level.", "hole_barrier_eV": "The Fermi level less the substrate's valence edge.", "work_of_separation_J_per_m2": "The energy to part the interface into two relaxed slabs, with the film still strained.", "shortest_distance_across_A": "The shortest distance between an atom of the substrate and one of the film.", "interface_dipole_eV": "How far joining raises the film's levels against the substrate's, from where a common vacuum level puts them.", "standard_errors": "Rough allowances for tied endings, a field in a slab, charge in r²SCAN's bands or a semimetal's gap on the k-mesh. They aren't statistical, and leave out the method's own error."}, "search": ["the learned potential PET-MAD, with D3's dispersion, relaxed 32 placings, and has a work of separation of 0.94 J/m² for this one", "K₂PtCl₆ ends, before relaxing and in one cell of its face, in KCl₃, Pt at 1.4 Å, KCl₃ at 2.8 Å"], "other_endings": [], "bonding": "shortest distance across 2.41 Å (Rh–Cl, the film's atom first); contacts within 1.17 times their covalent radii and 0.7 Å of both atoms' shortest: Rh–Cl 7.4 per nm² at 2.41–2.42 Å, Rh–K 7.4 per nm² at 3.49–3.50 Å", "structure": {"cell_A": [[6.832, 0.0, 0.0], [-3.416, 5.917, 0.0], [0.0, 0.0, 48.0]], "symbols": "K Cl Cl Cl Pt Cl Cl Cl K K Cl Cl Cl Pt Cl Cl Cl K K Cl Cl Cl Pt Cl Cl Cl K K Cl Cl Cl Pt Cl Cl Cl K Rh Rh Rh Rh Rh Rh Rh Rh Rh Rh Rh Rh Rh Rh Rh Rh Rh Rh Rh Rh Rh Rh Rh Rh Rh Rh Rh Rh Rh Rh Rh Rh Rh Rh Rh Rh Rh Rh Rh Rh Rh Rh", "substrate_atoms": 36, "positions_from_the_learned_potential_A": [[0.0, 3.94, 7.55], [5.18, 0.95, 7.34], [3.42, 4.0, 7.34], [1.66, 0.96, 7.34], [-3.41, 5.92, 8.67], [-1.77, 4.97, 10.04], [0.0, 1.89, 10.04], [1.79, 4.97, 10.04], [3.42, 1.97, 10.12], [0.0, 0.0, 12.9], [1.77, 2.92, 12.95], [3.42, 0.07, 12.95], [5.06, 2.92, 12.95], [3.42, 1.97, 14.3], [5.06, 1.02, 15.64], [3.42, 3.87, 15.64], [1.77, 1.02, 15.64], [0.0, 3.94, 15.69], [3.42, 1.97, 18.48], [-1.65, 4.89, 18.53], [-0.0, 2.04, 18.53], [1.65, 4.89, 18.53], [0.0, 3.94, 19.87], [1.65, 2.99, 21.22], [-0.0, 5.84, 21.22], [-1.65, 2.99, 21.22], [0.0, 0.0, 21.27], [-0.01, 3.95, 23.76], [5.06, 0.74, 24.26], [3.63, 4.04, 24.25], [1.5, 1.15, 24.26], [6.82, 0.0, 25.64], [-1.64, 5.2, 27.05], [-0.3, 1.91, 27.05], [1.88, 4.72, 27.05], [3.39, 1.97, 26.56], [0.94, 1.13, 40.66], [2.41, 0.84, 38.46], [1.92, 2.26, 36.25], [0.94, 1.12, 34.0], [2.4, 0.84, 31.81], [1.92, 2.24, 29.68], [5.34, 0.28, 40.66], [3.38, 5.91, 38.46], [-0.52, 1.41, 36.25], [5.34, 0.28, 34.0], [3.38, 5.92, 31.6], [-0.53, 1.42, 29.37], [3.87, 4.51, 40.66], [-1.49, 4.22, 38.46], [-1.99, 5.64, 36.25], [3.87, 4.52, 34.0], [-1.5, 4.24, 31.82], [-1.96, 5.64, 29.37], [-0.52, 5.35, 40.66], [0.95, 5.07, 38.46], [3.87, 0.57, 36.25], [-0.53, 5.36, 34.02], [0.96, 5.07, 31.82], [3.89, 0.56, 29.68], [1.43, 3.66, 40.66], [2.9, 3.38, 38.46], [2.4, 4.79, 36.25], [1.43, 3.67, 34.02], [2.89, 3.4, 31.8], [2.41, 4.77, 29.35], [3.38, 1.97, 40.66], [4.85, 1.69, 38.46], [4.36, 3.1, 36.25], [3.38, 1.97, 34.02], [4.86, 1.69, 31.8], [4.36, 3.11, 29.68], [-1.01, 2.82, 40.66], [0.46, 2.53, 38.46], [-0.04, 3.95, 36.25], [-1.01, 2.82, 34.02], [0.45, 2.53, 31.82], [-0.03, 3.94, 29.69]], "relaxed_positions_A": [[0.0, 3.94, 7.55], [5.18, 0.95, 7.34], [3.42, 4.0, 7.34], [1.66, 0.96, 7.34], [-3.41, 5.92, 8.67], [-1.77, 4.97, 10.04], [0.0, 1.89, 10.04], [1.79, 4.97, 10.04], [3.42, 1.97, 10.12], [0.0, 0.0, 12.9], [1.77, 2.92, 12.95], [3.42, 0.07, 12.95], [5.06, 2.92, 12.95], [3.42, 1.97, 14.3], [5.06, 1.02, 15.64], [3.42, 3.87, 15.64], [1.77, 1.02, 15.64], [0.0, 3.94, 15.69], [3.42, 1.97, 18.48], [-1.65, 4.89, 18.53], [0.0, 2.04, 18.53], [1.65, 4.89, 18.53], [0.0, 3.94, 19.87], [1.65, 2.99, 21.22], [0.0, 5.84, 21.22], [-1.65, 2.99, 21.22], [0.0, 0.0, 21.27], [-0.01, 3.95, 23.87], [5.07, 0.76, 24.19], [3.63, 4.03, 24.2], [1.52, 1.14, 24.2], [6.82, 0.0, 25.62], [-1.65, 5.19, 27.06], [-0.27, 1.91, 27.06], [1.88, 4.74, 27.06], [3.4, 1.98, 26.44], [0.95, 1.12, 40.62], [2.42, 0.83, 38.42], [1.93, 2.25, 36.21], [0.95, 1.12, 33.95], [2.41, 0.84, 31.74], [1.93, 2.25, 29.6], [5.34, 0.27, 40.62], [3.39, 5.91, 38.42], [-0.51, 1.4, 36.21], [5.34, 0.28, 33.95], [3.39, 5.91, 31.65], [-0.51, 1.42, 29.41], [3.88, 4.5, 40.62], [-1.49, 4.21, 38.42], [-1.98, 5.63, 36.21], [3.87, 4.51, 33.95], [-1.49, 4.23, 31.76], [-1.97, 5.63, 29.41], [-0.51, 5.34, 40.62], [0.95, 5.06, 38.42], [3.88, 0.56, 36.21], [-0.52, 5.35, 33.97], [0.96, 5.07, 31.76], [3.88, 0.57, 29.6], [1.44, 3.65, 40.62], [2.91, 3.37, 38.42], [2.41, 4.79, 36.21], [1.44, 3.66, 33.97], [2.9, 3.39, 31.74], [2.41, 4.79, 29.42], [3.39, 1.96, 40.62], [4.86, 1.68, 38.42], [4.37, 3.09, 36.21], [3.39, 1.97, 33.97], [4.86, 1.69, 31.74], [4.37, 3.1, 29.6], [-1.0, 2.81, 40.62], [0.47, 2.52, 38.42], [-0.03, 3.94, 36.21], [-1.0, 2.81, 33.97], [0.46, 2.53, 31.76], [-0.02, 3.95, 29.58]], "largest_force_eV_per_A": 0.054}, "notes_on_the_results": {"warnings": ["The Fermi level has reached r²SCAN's own conduction band, whose carriers hold it back, so the barriers are less sure. The edges are read just behind the relaxed atoms."]}, "run_times": ["structure search with the learned potential PET-MAD and D3 (78 atoms): 109 s on 16 vCPUs (AMD EPYC).", "r²SCAN+rVV10 potentials and edges of a bulk crystal in our DFT code (9 atoms): 11 s on 16 vCPUs (AMD EPYC).", "HSE06 band edges of a bulk crystal in our DFT code (9 atoms): 14 s on 16 vCPUs (AMD EPYC).", "r²SCAN+rVV10 relaxation of a slab in our DFT code, 3 runs (36 to 78 atoms): 43 to 530 s each on 16 vCPUs (AMD EPYC, Intel Xeon).", "r²SCAN+rVV10 single point of a slab in our DFT code, 3 runs (36 to 78 atoms): 33 to 186 s each on 16 vCPUs (AMD EPYC)."]}